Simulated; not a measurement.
{"property": "local vibrational modes of a defect", "host": "bixbyite Sc₂O₃", "formula": "Sc2O3", "defect": "Zr on a site of Sc paired with an interstitial H", "symbol": "Zr_Sc–H_i", "charge": "0", "space_group_of_the_host": "Ia-3", "series": ["Local modes of an interstitial H paired with another defect, in bixbyite Sc₂O₃", "Local modes of Zr_Sc–H_i in bixbyite Sc₂O₃, by charge", "Local modes of Zr_Sc–H_i(0) across hosts"], "method": "Every value is calculated by DFT, and not measured, in the plane-wave PAW program VASP 6.6.1, and is in the meta-GGA r²SCAN unless it's under another method's name. The cell has 160 sites, on the lattice of r²SCAN in our DFT code, with one mean-value k-point, a cutoff of 500 eV and the PAW files H_GW, O_GW_new, Sc_sv_GW and Zr_sv_GW. Each run began with a rough one in PBEsol. The form and spin that it starts from were the lowest at this charge in HSE06, in a search of many sites, shapes and spins in our DFT code, on an earlier build, in which this charge is stable for some Fermi levels. That leaves out states whose carrier spreads into the host's bands. Such a search misses a lower form in about 4% of cases. r²SCAN relaxed that start, and moved the light atom (H#1) by ±0.02 Å along three axes. The other force constants began as the perfect supercell's in r²SCAN, with guessed springs for new bonds. Those that a local mode needs were then calculated, by further moves along it, until at least 95% of it lay along calculated moves. That analysis is by our own code. To compare methods, r²SCAN, the screened hybrid HSE06 and the GGAs PBEsol and RPBE were each set to relax the defect in a cell of 80 sites with one k-point, and to move it there along the highest of those modes, up to three (only the highest of a degenerate set), allowing for a small change in their shape. All keep that one lattice. Each method's own would change its values. There is no dispersion term, spin–orbit coupling, temperature or zero-point expansion of the lattice.", "lab_check": "For modes of H, r²SCAN passed a check against 43 measured lines, mostly stretches, in Si, Ge, III–V and II–VI compounds and oxides. Taking the anharmonic fundamental where one is given, it was 3.3% off on average and 12% at worst, and its changes between defects in one host were 15% off, with the right sign in all 61 that were over 3%. Ten of those stretches have only a harmonic value, which was 5% too high on average. With the same anharmonic shifts, HSE06 was about 4% off (mostly too high), PBEsol 6% (mostly too low) and RPBE 3%. Over both H and heavier atoms, 45 isotope shifts were 4.6% off. Most of the measured lines were read in abstracts, reviews and tables, and no mode in a gap of the host's bands was among them.", "known_error": "Most defects' modes in such crystals differ by under 3% between this cell and a smaller one. But among those for which the smaller was given up, as here, they differed by up to 15%, and no cell larger than this one was tried. Harder PAW files at 950 eV changed 115 defects' modes by 0.5% on average and 7% at most. Moving every atom changed three defects' by at most 0.2%. A mode near a band's edge can count as local in one cell and not in another, and one can be missed if it's weakly localised, above all in a gap, or if it lies mostly on a displaced neighbour. Under 1,000 cm⁻¹ HSE06's values, which come from its forces, are now and then rough. ", "definitions": "A local mode here lies outside the perfect crystal's phonon bands (over 1% above their top, or in a gap and 2.5% clear of them), and has at least 30% of its kinetic energy on the light atoms and their neighbours. The defect's other atoms may have modes of their own, which are given apart, and only where they were calculated and lie over 2% above the bands. The point group is that of the atoms within about 3 Å of the defect, to 0.05 Å. Modes that it makes degenerate are given as one, at their mean, since the cell's shape and its k-points can split them, and can lower the point group too. Wavenumbers are harmonic unless they're called anharmonic, and are for each element's commonest isotope. Whether a mode shows in infrared absorption or Raman scattering isn't calculated. A light atom's force constants and own wavenumbers are with every other atom held, along its three principal axes, and aren't lines of a spectrum. Its quartiles are those of the wavenumbers among which its kinetic energy along that axis is shared once all atoms move. Inside the host's bands these are rough, since they rest mostly on the perfect crystal's force constants, and are no sharp lines. A small v is a vacancy.", "notes": ["A smaller cell, of 80 sites, was tried first and given up. A light atom's bond came out 1.4% off the search's."], "structure_in_r²SCAN": {"shape": "One Zr lies on a 6-fold site of Sc, with 1 H at 2.03 Å and 6 O at 2.08 to 2.22 Å. One H lies between the sites, with 1 Zr at 2.03 Å, 3 Sc at 2.11 to 2.45 Å and 6 O at 2.29 to 2.48 Å. Those two atoms are 2.03 Å apart.", "point_group": "C1", "atoms_Å": {"H#1": "0.000 0.000 0.000", "Zr#2": "0.879 1.274 -1.310", "Sc#3": "1.280 -1.385 0.951", "Sc#4": "-1.384 0.896 1.332", "O#5": "-0.609 2.201 -0.145", "O#6": "2.211 -0.167 -0.596", "O#7": "-0.175 -0.613 2.225", "Sc#8": "-1.430 -1.437 -1.370", "O#9": "-0.063 -0.187 -2.446", "O#10": "-2.474 -0.070 -0.149", "O#11": "-0.186 -2.478 -0.033"}, "largest_force_left_eV/Å": 0.01}, "electrons_in_r²SCAN": {"net_spin_μB": 0, "least_gap_within_one_spin_at_the_k_point_eV": 4.01, "energies_of_other_net_spins_above_it_unrelaxed_with_80_sites_and_one_k_point_eV": {"2 μB": 4.19}}, "top_of_the_host's_phonon_bands_in_r²SCAN": "703 cm⁻¹, from the force constants of a perfect cell of 160 sites. Those lack the long-range field of the longest longitudinal optical waves, which may lie higher, or in a gap. Without that field a gap among the optical bands can also close, and a mode in it then isn't listed.", "local_modes": [{"r²SCAN_wavenumber_cm⁻¹": 1410, "degeneracy": 1, "lies": "101% above the host's phonon bands", "shares_of_its_kinetic_energy": {"H#1": 0.98}, "moves_for_a_longest_of_1": {"H#1": "-0.31 -0.59 0.74"}, "changes_of_bonds_with_those_moves": {"H#1–Zr#2": 0.99, "H#1–Sc#3": -0.53, "H#1–Sc#4": -0.42, "H#1–O#5": 0.54, "H#1–O#6": 0.46, "H#1–O#7": -0.91, "H#1–Sc#8": -0.12, "H#1–O#9": 0.7, "H#1–O#10": -0.29, "H#1–O#11": -0.61}, "direction_of_H#1's_move": "18° from a ⟨111⟩ direction", "isotopes_in_r²SCAN": [{"change": "D in place of H at H#1", "wavenumber_cm⁻¹": 1011, "shift_cm⁻¹": -399.8, "ratio_of_H's_to_D's": 1.396}], "by_method_with_80_sites_and_one_k_point_cm⁻¹": {"r²SCAN": 1447, "HSE06": 1462, "PBEsol": 1360, "RPBE": 1421}, "methods'_range_as_%_of_their_mean": 7.2}, {"r²SCAN_wavenumber_cm⁻¹": 1277, "degeneracy": 1, "lies": "82% above the host's phonon bands", "shares_of_its_kinetic_energy": {"H#1": 0.97}, "moves_for_a_longest_of_1": {"H#1": "0.77 -0.61 -0.16"}, "changes_of_bonds_with_those_moves": {"H#1–Sc#3": -0.8, "H#1–Sc#4": 0.87, "H#1–O#5": 0.81, "H#1–O#6": -0.86, "H#1–O#9": -0.19, "H#1–O#10": 0.76, "H#1–O#11": -0.56}, "direction_of_H#1's_move": "11° from a ⟨110⟩ direction", "isotopes_in_r²SCAN": [{"change": "D in place of H at H#1", "wavenumber_cm⁻¹": 919, "shift_cm⁻¹": -357.9, "ratio_of_H's_to_D's": 1.389}], "by_method_with_80_sites_and_one_k_point_cm⁻¹": {"r²SCAN": 1323, "HSE06": 1331, "PBEsol": 1238, "RPBE": 1294}, "methods'_range_as_%_of_their_mean": 7.2}, {"r²SCAN_wavenumber_cm⁻¹": 887, "degeneracy": 1, "lies": "26% above the host's phonon bands", "shares_of_its_kinetic_energy": {"H#1": 0.84, "O#9": 0.03, "O#7": 0.02, "O#6": 0.02, "O#5": 0.02}, "moves_for_a_longest_of_1": {"H#1": "0.55 0.52 0.65"}, "changes_of_bonds_with_those_moves": {"H#1–Zr#2": -0.15, "H#1–Sc#3": -0.28, "H#1–Sc#4": -0.28, "H#1–O#5": -0.35, "H#1–O#6": -0.35, "H#1–O#7": -0.48, "H#1–Sc#8": 0.98, "H#1–O#9": 0.75, "H#1–O#10": 0.63, "H#1–O#11": 0.6}, "direction_of_H#1's_move": "6° from a ⟨111⟩ direction", "isotopes_in_r²SCAN": [{"change": "D in place of H at H#1", "no_value": "It then mixes with other modes, or no longer counts as local."}], "by_method_with_80_sites_and_one_k_point_cm⁻¹": {"r²SCAN": 859, "HSE06": 857, "PBEsol": 845, "RPBE": 836}, "methods'_range_as_%_of_their_mean": 2.7}], "light_atoms_in_r²SCAN": [{"atom": "H#1", "neighbours_Å": {"Zr#2": 2.028, "Sc#3": 2.112, "Sc#4": 2.119, "O#5": 2.288, "O#6": 2.296, "O#7": 2.315, "Sc#8": 2.447, "O#9": 2.454, "O#10": 2.48, "O#11": 2.485}, "principal_axes": [{"axis": "0.31 0.59 -0.74", "force_constant_eV/Å²": 7.23, "own_wavenumber_cm⁻¹": 1397, "quartiles_cm⁻¹": [1410, 1410, 1410]}, {"axis": "0.78 -0.61 -0.16", "force_constant_eV/Å²": 5.89, "own_wavenumber_cm⁻¹": 1261, "quartiles_cm⁻¹": [1280, 1280, 1280]}, {"axis": "-0.55 -0.52 -0.65", "force_constant_eV/Å²": 2.56, "own_wavenumber_cm⁻¹": 831, "quartiles_cm⁻¹": [890, 890, 890]}], "harmonic_zero_point_energy_saved_by_D_meV": 62}], "bonds_by_method_with_80_sites_and_one_k_point_Å": {"H#1–Zr#2": {"r²SCAN": 2.015, "HSE06": 2.014, "PBEsol": 2.042, "RPBE": 2.019}}, "host_crystal": {"primitive_cell_Å": ["4.9169 4.9169 4.9169", "4.9169 -4.9169 -4.9169", "-4.9169 4.9169 -4.9169"], "supercell_matrices": {"160 sites": [[1, 2, 1], [-2, -1, -1], [-1, 0, 1]], "80 sites": [[1, 0, 1], [0, 1, 1], [-1, -1, 0]]}}, "run_times": ["r²SCAN relaxation, force constants and local modes, in VASP, in the small cell (81 atoms): 1,579 s on 16 vCPUs (AMD EPYC).", "r²SCAN relaxation, force constants and local modes, in VASP, in the main cell (161 atoms): 9,807 s on 16 vCPUs (Intel Xeon).", "r²SCAN relaxation and displacements, in VASP, in the small cell (81 atoms): 1,586 s on 16 vCPUs (AMD EPYC).", "HSE06 relaxation and displacements, in VASP, in the small cell (81 atoms): 3,914 s on 32 vCPUs (AMD EPYC).", "PBEsol relaxation and displacements, in VASP, in the small cell (81 atoms): 932 s on 16 vCPUs (AMD EPYC).", "RPBE relaxation and displacements, in VASP, in the small cell (81 atoms): 509 s on 16 vCPUs (Intel Xeon).", "r²SCAN single point at another spin, in VASP, in the small cell (81 atoms): 315 s on 16 vCPUs (Intel Xeon)."]}